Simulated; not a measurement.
{"material": "P2₁/c As₂Se₃(010) on I-42d AgAlSe₂(101)", "family": "junctions of semiconductors and insulators", "design": {"substrate": "AgAlSe2", "film": "As2Se3", "fit": 1}, "method": "One abrupt interface between two stoichiometric slabs in vacuum, at 0 K, with the film strained to the substrate. Indices are on the axes of each space group's standard setting. Each crystal was relaxed beforehand in r²SCAN+rVV10 in VASP. The learned potential PET-MAD ranked its faces and endings, and with D3 chose the arrangement, and but for magnetic metals and some other magnets set the film's thinning and inner displacements and each slab's far face, which DFT holds as they are. r²SCAN+rVV10 in our DFT code (PAW, 480 eV, dipole correction) relaxed up to 6 Å on each side of the interface, and the same atoms of each slab alone, for up to three pairs of endings. The values are those of the pair with the highest work of separation less the cost of its two cuts, which is the potential's. Band edges are those of the unstrained bulk crystals in HSE06, plus any spin–orbit shift from r²SCAN in VASP, lined up by the atoms' potentials in each slab's middle, and followed to the interface along any field there.", "check_against_measurements": {"summary": "The valence offsets were compared with published measurements on 103 pairs, whatever face was measured, and the conduction offsets on 40, many of them derived from measured gaps. They were 0.91 and 0.93 eV off (root mean square). Half of the valence offsets were within 0.38 eV, but 19 missed by over 1 eV, and the worst by 3.9 eV. Sorted afterwards, those with a face that is said to be made neutral by a partly filled plane, or with a warning of a field, did no better than predicting no change, and those with a gap of over 6 eV were about 1.2 eV off. The work and the dipole are unchecked. About a fifth of the library was added after this comparison: most of its magnets, ordered alloys and semimetals, every crystal of over 24 atoms, and those with Pr, Nd or a noble gas.", "properties": {"valence offset": {"bar": "missed, with a mean error in a change of 0.92 eV, against a bar of 0.35 and 1.76 for predicting no change", "least_change_taken_as_resolved": "0.95 eV"}, "conduction offset": {"bar": "missed, with a mean error in a change of 0.70 eV, against a bar of 0.35 and 1.42 for predicting no change", "least_change_taken_as_resolved": "0.95 eV"}}}, "known_limit": "Where a line on other endings gives only their values, their warnings weren't printed. Such an ending may have a field, charge in its bands, next to no gap or rearranged atoms, as about half of those in a test of junctions did. Our DFT code often warns that a k-mesh, which is shifted off Γ, lacks the crystal's symmetry. For 107 bulk crystals with that warning, the HSE06 gaps were within 0.1 eV of VASP's. Its effect on the slabs is untested.", "warnings": ["Nothing tests whether the two crystals would react, or whether this interface could be grown. Other faces, endings or oxygen contents can give very different values."], "caution": "Some of these results are doubtful; see the notes after them.", "substrate": {"formula": "AgAlSe2", "space_group": "I-42d", "lattice_lengths_A": [5.976, 5.976, 10.875], "face": "(101)", "cells_in_the_ending": 1, "outer_planes_before_relaxing": "Ag, Se at 0.7 Å, Ag at 1.3 Å, Se at 2.2 Å", "hse06_gap_eV": 2.31, "r2scan_rvv10_gap_without_spin_orbit_coupling_eV": 1.78, "spin_orbit_coupling_included": true, "bare_ionisation_energy_eV": 6.17, "bare_electron_affinity_eV": 3.86}, "film": {"formula": "As2Se3", "space_group": "P2_1/c", "lattice_lengths_A": [4.306, 9.982, 12.828], "face": "(010)", "cells_in_the_ending": 1, "outer_planes_before_relaxing": "Se₂, As₂Se at 1.0 Å, As₂Se at 2.2 Å, Se₂ at 3.0 Å", "note": "The lattice lengths are the unstrained crystal's, and the bare levels the strained film's.", "hse06_gap_eV": 1.96, "r2scan_rvv10_gap_without_spin_orbit_coupling_eV": 1.47, "spin_orbit_coupling_included": true, "bare_ionisation_energy_eV": 5.59, "bare_electron_affinity_eV": 3.63}, "fit": "3 cells of As₂Se₃(010) on 4 of AgAlSe₂(101), with [101] along [010], in 148.3 Å² and 278 atoms; the film is strained by −1.3% and −4.0% in the plane and +1.5% along its normal", "values": {"valence_offset_eV": 0.06, "conduction_offset_eV": -0.28, "work_of_separation_J_per_m2": 0.29, "shortest_distance_across_A": 2.67, "interface_dipole_eV": -0.51, "alignment": "between types I and II, as the two valence edges are nearly level"}, "standard_errors": {}, "definitions": {"valence_offset_eV": "The film's valence edge less the substrate's.", "conduction_offset_eV": "The film's conduction edge less the substrate's.", "work_of_separation_J_per_m2": "The energy to part the interface into two relaxed slabs, with the film still strained.", "shortest_distance_across_A": "The shortest distance between an atom of the substrate and one of the film.", "interface_dipole_eV": "How far joining raises the film's levels against the substrate's, from where a common vacuum level puts them."}, "search": ["the learned potential PET-MAD, with D3's dispersion, relaxed 64 placings of 2 pairs of endings, and has a work of separation of 0.30 J/m² for this one", "AgAlSe₂ ends, before relaxing and in one cell of its face, in Ag, Se at 0.7 Å, Ag at 1.3 Å, Se at 2.2 Å", "As₂Se₃ ends, before relaxing and in one cell of its face, in Se₂, As₂Se at 1.0 Å, As₂Se at 2.2 Å, Se₂ at 3.0 Å"], "other_endings": ["in the same DFT with AgAlSe₂ ending in Se, Al at 0.5 Å, Se at 1.1 Å, Al at 1.8 Å, which ranks 0.06 J/m² behind: valence offset +0.40 eV, conduction offset +0.05 eV, dipole −0.40 eV and work of separation 0.22 J/m² (its joined cell's furthest atom, of Al, moved 0.99 Å)"], "bonding": "shortest distance across 2.67 Å (Se–Ag, the film's atom first); contacts within 1.17 times their covalent radii and 0.7 Å of both atoms' shortest: Se–Ag 2.7 per nm² at 2.67–3.09 Å, As–Ag 0.7 per nm² at 2.86 Å", "structure": {"cell_A": [[-11.952, 0.0, 0.0], [0.0, -12.409, 0.0], [0.0, 0.0, 60.48]], "symbols": "Se Al Se Al Se Ag Se Ag Se Al Se Al Se Ag Se Ag Se Al Se Al Se Ag Se Ag Se Al Se Al Se Ag Se Ag Se Al Se Al Se Ag Se Ag Se Al Se Al Se Ag Se Ag Se Al Se Al Se Ag Se Ag Se Al Se Al Se Ag Se Ag Se Al Se Al Se Ag Se Ag Se Al Se Al Se Ag Se Ag Se Al Se Al Se Ag Se Ag Se Al Se Al Se Ag Se Ag Se Al Se Al Se Ag Se Ag Se Al Se Al Se Ag Se Ag Se Al Se Al Se Ag Se Ag Se Al Se Al Se Ag Se Ag Se Se As As Se Se As As Se Se Se Se As As Se Se As As Se Se Se Se As As Se Se As As Se Se Se Se As As Se Se As As Se Se Se Se As As Se Se As As Se Se Se Se As As Se Se As As Se Se Se Se As As Se Se As As Se Se Se Se As As Se Se As As Se Se Se Se As As Se Se As As Se Se Se Se As As Se Se As As Se Se Se Se As As Se Se As As Se Se Se Se As As Se Se As As Se Se Se Se As As Se Se As As Se Se Se Se As As Se Se As As Se Se Se Se As As Se Se As As Se Se", "substrate_atoms": 128, "positions_from_the_learned_potential_A": [[-7.38, -5.68, 7.63], [-6.35, -3.95, 8.74], [-1.33, -1.84, 8.46], [-5.95, -0.06, 9.29], [-4.34, -4.32, 9.88], [-2.82, -2.23, 10.58], [-4.71, -0.51, 11.31], [-5.96, -4.8, 11.9], [-1.49, -2.8, 12.8], [-5.98, -0.99, 13.26], [-4.26, -5.28, 13.92], [-2.99, -3.37, 14.57], [-4.48, -1.57, 15.04], [-5.98, -5.76, 15.88], [-7.69, -3.85, 16.54], [-5.98, -1.93, 17.19], [-4.48, -6.12, 18.04], [-2.99, -4.32, 18.5], [-4.26, -2.41, 19.16], [-2.99, -0.5, 19.81], [-7.47, -4.89, 20.28], [-5.98, -2.88, 21.12], [-1.71, -0.97, 21.78], [-2.92, -5.3, 22.5], [-4.5, -3.3, 23.3], [-2.99, -1.52, 23.74], [-7.19, -5.74, 24.41], [-5.91, -3.84, 25.2], [-1.51, -2.06, 25.56], [-9.24, -5.78, 25.95], [-5.05, -4.39, 27.32], [-2.76, -3.21, 27.62], [-4.39, -11.88, 7.63], [-3.36, -10.16, 8.74], [-10.3, -8.04, 8.46], [-2.96, -6.27, 9.29], [-1.35, -10.52, 9.88], [-11.78, -8.43, 10.58], [-1.72, -6.72, 11.31], [-2.98, -11.0, 11.9], [-10.46, -9.0, 12.8], [-2.99, -7.2, 13.26], [-1.28, -11.49, 13.92], [0.0, -9.58, 14.57], [-1.49, -7.77, 15.04], [-2.99, -11.96, 15.88], [-4.7, -10.05, 16.54], [-2.99, -8.14, 17.19], [-1.49, -12.33, 18.04], [-11.95, -10.52, 18.5], [-1.28, -8.61, 19.16], [0.0, -6.7, 19.81], [-4.48, -11.1, 20.28], [-2.99, -9.08, 21.12], [-10.68, -7.17, 21.78], [-11.93, -11.51, 22.43], [-1.44, -9.45, 23.21], [-11.93, -7.66, 23.75], [-4.24, -11.95, 24.23], [-2.95, -10.06, 24.96], [-10.36, -8.18, 25.5], [-6.32, -12.1, 25.72], [-2.22, -10.78, 27.03], [-0.14, -9.37, 26.9], [-1.41, -5.68, 7.63], [-0.37, -3.95, 8.74], [-7.31, -1.84, 8.46], [-11.92, -0.06, 9.29], [-10.31, -4.32, 9.88], [-8.79, -2.23, 10.58], [-10.68, -0.51, 11.31], [-11.94, -4.8, 11.9], [-7.47, -2.8, 12.8], [0.0, -0.99, 13.26], [-10.24, -5.28, 13.92], [-8.96, -3.37, 14.57], [-10.46, -1.57, 15.04], [0.0, -5.76, 15.88], [-1.71, -3.85, 16.54], [-0.0, -1.93, 17.19], [-10.46, -6.12, 18.04], [-8.96, -4.32, 18.5], [-10.24, -2.41, 19.16], [-8.96, -0.5, 19.81], [-1.49, -4.89, 20.28], [0.0, -2.88, 21.12], [-7.69, -0.97, 21.78], [-8.92, -5.3, 22.47], [-10.45, -3.26, 23.22], [-8.93, -1.51, 23.75], [-1.18, -5.71, 24.47], [-11.8, -3.77, 25.12], [-7.49, -2.06, 25.57], [-3.23, -5.62, 26.03], [-10.72, -4.14, 27.14], [-9.04, -2.31, 27.85], [-10.37, -11.88, 7.63], [-9.34, -10.16, 8.74], [-4.32, -8.04, 8.46], [-8.94, -6.27, 9.29], [-7.33, -10.52, 9.88], [-5.8, -8.43, 10.58], [-7.7, -6.72, 11.31], [-8.95, -11.0, 11.9], [-4.48, -9.0, 12.8], [-8.96, -7.2, 13.26], [-7.25, -11.49, 13.92], [-5.98, -9.58, 14.57], [-7.47, -7.77, 15.04], [-8.96, -11.96, 15.88], [-10.68, -10.05, 16.54], [-8.96, -8.14, 17.19], [-7.47, -12.33, 18.04], [-5.98, -10.52, 18.5], [-7.25, -8.61, 19.16], [-5.98, -6.7, 19.81], [-10.46, -11.1, 20.28], [-8.96, -9.08, 21.12], [-4.7, -7.17, 21.78], [-6.03, -11.46, 22.38], [-7.46, -9.43, 23.23], [-5.95, -7.65, 23.74], [-10.2, -11.97, 24.35], [-8.91, -10.06, 25.03], [-4.29, -8.09, 25.42], [-0.34, -12.08, 25.83], [-8.02, -10.71, 27.08], [-6.05, -9.31, 26.66], [-7.21, -2.46, 52.85], [-1.87, -2.48, 52.66], [-8.89, -3.98, 51.96], [-0.2, -4.01, 51.78], [-4.52, -0.5, 51.79], [-10.49, -2.56, 50.76], [-6.18, -1.96, 50.75], [-2.93, -1.91, 50.6], [-7.85, -0.42, 49.89], [-1.24, -0.4, 49.68], [-4.82, -4.15, 47.8], [-10.11, -4.14, 47.49], [-3.1, -2.66, 46.92], [-11.8, -2.61, 46.68], [-7.51, -2.0, 46.68], [-1.53, -4.06, 45.67], [-5.82, -0.54, 45.66], [-9.07, -0.59, 45.42], [-4.14, -2.08, 44.85], [-10.79, -2.08, 44.54], [-7.14, -2.35, 42.74], [-1.84, -2.34, 42.42], [-8.87, -3.83, 41.85], [-0.16, -3.88, 41.61], [-4.46, -0.36, 41.61], [-10.43, -2.42, 40.59], [-6.14, -1.82, 40.6], [-2.89, -1.77, 40.35], [-7.81, -0.27, 39.79], [-1.17, -0.28, 39.47], [-4.82, -4.15, 37.67], [-10.11, -4.14, 37.36], [-3.1, -2.66, 36.79], [-11.8, -2.61, 36.54], [-7.51, -2.0, 36.54], [-1.53, -4.06, 35.54], [-5.82, -0.54, 35.53], [-9.07, -0.59, 35.29], [-4.14, -2.08, 34.72], [-10.79, -2.08, 34.41], [-7.13, -2.55, 32.5], [-1.91, -2.6, 32.26], [-8.88, -4.06, 31.69], [-0.23, -4.12, 31.47], [-4.51, -0.55, 31.24], [-10.49, -2.6, 30.58], [-6.13, -2.15, 30.34], [-2.83, -1.92, 30.15], [-7.79, -0.58, 29.45], [-1.06, -0.44, 29.45], [-7.21, -6.6, 52.85], [-1.87, -6.62, 52.66], [-8.89, -8.12, 51.96], [-0.2, -8.15, 51.78], [-4.52, -4.64, 51.79], [-10.49, -6.69, 50.76], [-6.18, -6.09, 50.75], [-2.93, -6.05, 50.6], [-7.85, -4.55, 49.89], [-1.24, -4.54, 49.68], [-4.82, -8.28, 47.8], [-10.11, -8.28, 47.49], [-3.1, -6.8, 46.92], [-11.8, -6.74, 46.68], [-7.51, -6.13, 46.68], [-1.53, -8.2, 45.67], [-5.82, -4.68, 45.66], [-9.07, -4.72, 45.42], [-4.14, -6.22, 44.85], [-10.79, -6.21, 44.54], [-7.14, -6.48, 42.74], [-1.84, -6.48, 42.42], [-8.87, -7.96, 41.85], [-0.16, -8.02, 41.61], [-4.46, -4.5, 41.61], [-10.43, -6.56, 40.59], [-6.14, -5.95, 40.6], [-2.89, -5.9, 40.35], [-7.81, -4.41, 39.79], [-1.17, -4.42, 39.47], [-4.82, -8.28, 37.67], [-10.11, -8.28, 37.36], [-3.1, -6.8, 36.79], [-11.8, -6.74, 36.54], [-7.51, -6.13, 36.54], [-1.53, -8.2, 35.54], [-5.82, -4.68, 35.53], [-9.07, -4.72, 35.29], [-4.14, -6.22, 34.72], [-10.79, -6.21, 34.41], [-7.11, -6.6, 32.54], [-1.91, -6.65, 32.33], [-8.84, -8.1, 31.76], [-0.17, -8.16, 31.61], [-4.49, -4.65, 31.37], [-10.44, -6.72, 30.55], [-6.16, -6.12, 30.37], [-2.93, -6.15, 30.22], [-7.89, -4.61, 29.57], [-1.15, -4.76, 29.3], [-7.21, -10.73, 52.85], [-1.87, -10.75, 52.66], [-8.89, -12.25, 51.96], [-0.2, -12.28, 51.78], [-4.52, -8.77, 51.79], [-10.49, -10.83, 50.76], [-6.18, -10.23, 50.75], [-2.93, -10.18, 50.6], [-7.85, -8.69, 49.89], [-1.24, -8.68, 49.68], [-4.82, -0.01, 47.8], [-10.11, -0.01, 47.49], [-3.1, -10.93, 46.92], [-11.8, -10.88, 46.68], [-7.51, -10.27, 46.68], [-1.53, -12.34, 45.67], [-5.82, -8.82, 45.66], [-9.07, -8.86, 45.42], [-4.14, -10.35, 44.85], [-10.79, -10.35, 44.54], [-7.14, -10.62, 42.74], [-1.84, -10.61, 42.42], [-8.87, -12.1, 41.85], [-0.16, -12.15, 41.61], [-4.46, -8.64, 41.61], [-10.43, -10.7, 40.59], [-6.14, -10.09, 40.6], [-2.89, -10.04, 40.35], [-7.81, -8.54, 39.79], [-1.17, -8.55, 39.47], [-4.82, -0.01, 37.67], [-10.11, -0.01, 37.36], [-3.1, -10.93, 36.79], [-11.8, -10.88, 36.54], [-7.51, -10.27, 36.54], [-1.53, -12.34, 35.54], [-5.82, -8.82, 35.53], [-9.07, -8.86, 35.29], [-4.14, -10.35, 34.72], [-10.79, -10.35, 34.41], [-7.1, -10.9, 32.37], [-1.87, -10.78, 32.34], [-8.85, -12.38, 31.56], [-0.15, -12.32, 31.6], [-4.51, -8.84, 31.31], [-10.45, -10.91, 30.49], [-6.19, -10.2, 30.24], [-2.82, -10.27, 30.2], [-7.94, -8.65, 29.62], [-1.12, -8.66, 29.46]], "relaxed_positions_A": [[-7.38, -5.68, 7.63], [-6.35, -3.95, 8.74], [-1.33, -1.84, 8.46], [-5.95, -0.06, 9.29], [-4.34, -4.32, 9.88], [-2.82, -2.23, 10.58], [-4.71, -0.51, 11.31], [-5.96, -4.8, 11.9], [-1.49, -2.8, 12.8], [-5.98, -0.99, 13.26], [-4.26, -5.28, 13.92], [-2.99, -3.37, 14.57], [-4.48, -1.57, 15.04], [-5.98, -5.76, 15.88], [-7.69, -3.85, 16.54], [-5.98, -1.93, 17.19], [-4.48, -6.12, 18.04], [-2.99, -4.32, 18.5], [-4.26, -2.41, 19.16], [-2.99, -0.5, 19.81], [-7.47, -4.89, 20.28], [-5.98, -2.88, 21.12], [-1.71, -0.97, 21.78], [-2.92, -5.3, 22.5], [-4.5, -3.3, 23.32], [-2.99, -1.51, 23.74], [-7.19, -5.72, 24.42], [-5.89, -3.84, 25.22], [-1.51, -2.05, 25.57], [-9.22, -5.78, 25.97], [-5.03, -4.4, 27.34], [-2.73, -3.22, 27.59], [-4.39, -11.88, 7.63], [-3.36, -10.16, 8.74], [-10.3, -8.04, 8.46], [-2.96, -6.27, 9.29], [-1.35, -10.52, 9.88], [-11.78, -8.43, 10.58], [-1.72, -6.72, 11.31], [-2.98, -11.0, 11.9], [-10.46, -9.0, 12.8], [-2.99, -7.2, 13.26], [-1.28, -11.49, 13.92], [0.0, -9.58, 14.57], [-1.49, -7.77, 15.04], [-2.99, -11.96, 15.88], [-4.7, -10.05, 16.54], [-2.99, -8.14, 17.19], [-1.49, -12.33, 18.04], [-11.95, -10.52, 18.5], [-1.28, -8.61, 19.16], [0.0, -6.7, 19.81], [-4.48, -11.1, 20.28], [-2.99, -9.08, 21.12], [-10.68, -7.17, 21.78], [-11.94, -11.51, 22.43], [-1.44, -9.44, 23.22], [-11.93, -7.65, 23.76], [-4.25, -11.94, 24.22], [-2.97, -10.04, 24.95], [-10.37, -8.17, 25.52], [-6.29, -12.09, 25.74], [-2.22, -10.78, 27.02], [-0.13, -9.38, 26.91], [-1.41, -5.68, 7.63], [-0.37, -3.95, 8.74], [-7.31, -1.84, 8.46], [-11.92, -0.06, 9.29], [-10.31, -4.32, 9.88], [-8.79, -2.23, 10.58], [-10.68, -0.51, 11.31], [-11.94, -4.8, 11.9], [-7.47, -2.8, 12.8], [0.0, -0.99, 13.26], [-10.24, -5.28, 13.92], [-8.96, -3.37, 14.57], [-10.46, -1.57, 15.04], [0.0, -5.76, 15.88], [-1.71, -3.85, 16.54], [0.0, -1.93, 17.19], [-10.46, -6.12, 18.04], [-8.96, -4.32, 18.5], [-10.24, -2.41, 19.16], [-8.96, -0.5, 19.81], [-1.49, -4.89, 20.28], [0.0, -2.88, 21.12], [-7.69, -0.97, 21.78], [-8.92, -5.29, 22.48], [-10.45, -3.25, 23.22], [-8.93, -1.5, 23.76], [-1.18, -5.7, 24.47], [-11.8, -3.76, 25.13], [-7.48, -2.05, 25.58], [-3.21, -5.65, 26.04], [-10.72, -4.13, 27.14], [-9.02, -2.3, 27.82], [-10.37, -11.88, 7.63], [-9.34, -10.16, 8.74], [-4.32, -8.04, 8.46], [-8.94, -6.27, 9.29], [-7.33, -10.52, 9.88], [-5.8, -8.43, 10.58], [-7.7, -6.72, 11.31], [-8.95, -11.0, 11.9], [-4.48, -9.0, 12.8], [-8.96, -7.2, 13.26], [-7.25, -11.49, 13.92], [-5.98, -9.58, 14.57], [-7.47, -7.77, 15.04], [-8.96, -11.96, 15.88], [-10.68, -10.05, 16.54], [-8.96, -8.14, 17.19], [-7.47, -12.33, 18.04], [-5.98, -10.52, 18.5], [-7.25, -8.61, 19.16], [-5.98, -6.7, 19.81], [-10.46, -11.1, 20.28], [-8.96, -9.08, 21.12], [-4.7, -7.17, 21.78], [-6.04, -11.45, 22.38], [-7.46, -9.41, 23.24], [-5.95, -7.63, 23.74], [-10.2, -11.96, 24.35], [-8.92, -10.04, 25.03], [-4.32, -8.09, 25.44], [-0.32, -12.08, 25.84], [-8.04, -10.73, 27.08], [-6.05, -9.33, 26.72], [-7.28, -2.55, 52.82], [-1.94, -2.57, 52.63], [-8.96, -4.07, 51.93], [-0.27, -4.1, 51.76], [-4.59, -0.59, 51.76], [-10.56, -2.64, 50.73], [-6.25, -2.04, 50.72], [-3.0, -2.0, 50.57], [-7.92, -0.5, 49.87], [-1.31, -0.49, 49.65], [-4.89, -4.23, 47.77], [-10.18, -4.23, 47.46], [-3.17, -2.75, 46.9], [-11.87, -2.69, 46.65], [-7.58, -2.08, 46.65], [-1.6, -4.15, 45.64], [-5.89, -0.63, 45.64], [-9.14, -0.67, 45.39], [-4.21, -2.17, 44.82], [-10.86, -2.16, 44.51], [-7.21, -2.43, 42.71], [-1.91, -2.43, 42.39], [-8.94, -3.91, 41.82], [-0.23, -3.97, 41.58], [-4.52, -0.45, 41.58], [-10.5, -2.51, 40.57], [-6.21, -1.9, 40.58], [-2.96, -1.85, 40.33], [-7.88, -0.36, 39.76], [-1.24, -0.37, 39.45], [-4.89, -4.23, 37.64], [-10.18, -4.23, 37.33], [-3.17, -2.75, 36.76], [-11.87, -2.69, 36.51], [-7.58, -2.08, 36.52], [-1.6, -4.15, 35.51], [-5.89, -0.63, 35.5], [-9.14, -0.67, 35.26], [-4.21, -2.17, 34.69], [-10.86, -2.16, 34.38], [-7.12, -2.56, 32.5], [-1.93, -2.57, 32.22], [-8.88, -4.06, 31.68], [-0.23, -4.11, 31.49], [-4.51, -0.55, 31.29], [-10.49, -2.62, 30.55], [-6.13, -2.13, 30.35], [-2.83, -1.89, 30.12], [-7.8, -0.57, 29.46], [-1.05, -0.42, 29.45], [-7.28, -6.68, 52.82], [-1.94, -6.7, 52.63], [-8.96, -8.2, 51.93], [-0.27, -8.23, 51.76], [-4.59, -4.72, 51.76], [-10.56, -6.78, 50.73], [-6.25, -6.18, 50.72], [-3.0, -6.13, 50.57], [-7.92, -4.64, 49.87], [-1.31, -4.63, 49.65], [-4.89, -8.37, 47.77], [-10.18, -8.37, 47.46], [-3.17, -6.88, 46.9], [-11.87, -6.83, 46.65], [-7.58, -6.22, 46.65], [-1.6, -8.29, 45.64], [-5.89, -4.77, 45.64], [-9.14, -4.81, 45.39], [-4.21, -6.3, 44.82], [-10.86, -6.3, 44.51], [-7.21, -6.57, 42.71], [-1.91, -6.56, 42.39], [-8.94, -8.05, 41.82], [-0.23, -8.1, 41.58], [-4.52, -4.59, 41.58], [-10.5, -6.65, 40.57], [-6.21, -6.04, 40.58], [-2.96, -5.99, 40.33], [-7.88, -4.49, 39.76], [-1.24, -4.5, 39.45], [-4.89, -8.37, 37.64], [-10.18, -8.37, 37.33], [-3.17, -6.88, 36.76], [-11.87, -6.83, 36.51], [-7.58, -6.22, 36.52], [-1.6, -8.29, 35.51], [-5.89, -4.77, 35.5], [-9.14, -4.81, 35.26], [-4.21, -6.3, 34.69], [-10.86, -6.3, 34.38], [-7.09, -6.6, 32.53], [-1.93, -6.66, 32.32], [-8.83, -8.09, 31.76], [-0.17, -8.15, 31.63], [-4.48, -4.67, 31.4], [-10.46, -6.74, 30.53], [-6.15, -6.1, 30.36], [-2.91, -6.13, 30.19], [-7.89, -4.59, 29.56], [-1.13, -4.75, 29.3], [-7.28, -10.82, 52.82], [-1.94, -10.84, 52.63], [-8.96, -12.34, 51.93], [-0.27, -12.37, 51.76], [-4.59, -8.86, 51.76], [-10.56, -10.92, 50.73], [-6.25, -10.32, 50.72], [-3.0, -10.27, 50.57], [-7.92, -8.78, 49.87], [-1.31, -8.76, 49.65], [-4.89, -0.1, 47.77], [-10.18, -0.09, 47.46], [-3.17, -11.02, 46.9], [-11.87, -10.96, 46.65], [-7.58, -10.35, 46.65], [-1.6, -12.42, 45.64], [-5.89, -8.9, 45.64], [-9.14, -8.95, 45.39], [-4.21, -10.44, 44.82], [-10.86, -10.44, 44.51], [-7.21, -10.71, 42.71], [-1.91, -10.7, 42.39], [-8.94, -12.19, 41.82], [-0.23, -12.24, 41.58], [-4.52, -8.72, 41.58], [-10.5, -10.78, 40.57], [-6.21, -10.17, 40.58], [-2.96, -10.13, 40.33], [-7.88, -8.63, 39.76], [-1.24, -8.64, 39.45], [-4.89, -0.1, 37.64], [-10.18, -0.09, 37.33], [-3.17, -11.02, 36.76], [-11.87, -10.96, 36.51], [-7.58, -10.35, 36.52], [-1.6, -12.42, 35.51], [-5.89, -8.9, 35.5], [-9.14, -8.95, 35.26], [-4.21, -10.44, 34.69], [-10.86, -10.44, 34.38], [-7.08, -10.89, 32.37], [-1.86, -10.77, 32.33], [-8.85, -12.37, 31.57], [-0.15, -12.31, 31.62], [-4.49, -8.85, 31.34], [-10.44, -10.91, 30.48], [-6.18, -10.19, 30.24], [-2.81, -10.26, 30.19], [-7.95, -8.66, 29.6], [-1.08, -8.69, 29.46]], "largest_force_eV_per_A": 0.029}, "notes_on_the_results": {"warnings": ["The joined cell has rearranged, moving an atom of Ag in AgAlSe₂ by 1.2 Å, and another search could end elsewhere."]}, "run_times": ["structure search with the learned potential PET-MAD and D3 (278 atoms): 833 s on 16 vCPUs (AMD EPYC).", "r²SCAN+rVV10 potentials and edges of a bulk crystal in our DFT code, 2 runs (8 to 20 atoms): 6 to 7 s each on 16 vCPUs (AMD EPYC).", "HSE06 band edges of a bulk crystal in our DFT code, 2 runs (8 to 20 atoms): 9 to 35 s each on 16 vCPUs (AMD EPYC).", "r²SCAN+rVV10 relaxation of a slab in our DFT code, 5 runs (128 to 278 atoms): 103 to 2,457 s each on 16 vCPUs (AMD EPYC, Intel Xeon).", "r²SCAN+rVV10 single point of a slab in our DFT code, 5 runs (128 to 278 atoms): 115 to 658 s each on 16 vCPUs (AMD EPYC, Intel Xeon)."]}